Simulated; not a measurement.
{"material": "Pmn2₁ Cu₂HgSiS₄(010) on Fm-3m PbS(111)", "family": "junctions of semiconductors and insulators", "design": {"substrate": "PbS", "film": "Cu2HgSiS4", "fit": 1}, "method": "One abrupt interface between two stoichiometric slabs in vacuum, at 0 K, with the film strained to the substrate. Indices are on the axes of each space group's standard setting. Each crystal was relaxed beforehand in r²SCAN+rVV10 in VASP. The learned potential PET-MAD ranked its faces and endings, and with D3 chose the arrangement, and but for magnetic metals and some other magnets set the film's thinning and inner displacements and each slab's far face, which DFT holds as they are. r²SCAN+rVV10 in our DFT code (PAW, 480 eV, dipole correction) relaxed up to 6 Å on each side of the interface, and the same atoms of each slab alone, for up to three pairs of endings. The values are those of the pair with the highest work of separation less the cost of its two cuts, which is the potential's less what the bare slabs gain in DFT. Band edges are those of the unstrained bulk crystals in HSE06, plus any spin–orbit shift, lined up by the atoms' potentials in each slab's middle, and followed to the interface along any field there. The spin–orbit shifts of PbS are HSE06's own, on that build. They're how far the whole zone's edges move, against the mean potential, when the coupling is turned on. The spin–orbit shifts of Cu₂HgSiS₄ are from r²SCAN in VASP.", "check_against_measurements": {"summary": "The valence offsets were compared with published measurements on 103 pairs, whatever face was measured, and the conduction offsets on 40, many of them derived from measured gaps. They were 0.91 and 0.93 eV off (root mean square). Half of the valence offsets were within 0.38 eV, but 19 missed by over 1 eV, and the worst by 3.9 eV. Sorted afterwards, those with a face that is said to be made neutral by a partly filled plane, or with a warning of a field, did no better than predicting no change, and those with a gap of over 6 eV were about 1.2 eV off. The work and the dipole are unchecked. About a fifth of the library was added after this comparison: most of its magnets, ordered alloys and semimetals, every crystal of over 24 atoms, and those with Pr, Nd or a noble gas.", "properties": {"valence offset": {"bar": "missed, with a mean error in a change of 0.92 eV, against a bar of 0.35 and 1.76 for predicting no change", "least_change_taken_as_resolved": "0.95 eV"}, "conduction offset": {"bar": "missed, with a mean error in a change of 0.70 eV, against a bar of 0.35 and 1.42 for predicting no change", "least_change_taken_as_resolved": "0.95 eV"}}}, "known_limit": "Our DFT code often warns that a k-mesh, which is shifted off Γ, lacks the crystal's symmetry. For 107 bulk crystals with that warning, the HSE06 gaps were within 0.1 eV of VASP's. Its effect on the slabs is untested.", "warnings": ["Nothing tests how far the two crystals would react in time, or whether this interface could be grown. Other faces, endings or oxygen contents can give very different values."], "caution": "Some of these results are doubtful; see the notes after them.", "substrate": {"formula": "PbS", "space_group": "Fm-3m", "lattice_lengths_A": [5.944, 5.944, 5.944], "face": "(111)", "cells_in_the_ending": 2, "outer_planes_before_relaxing": "Pb, S₂ at 1.7 Å", "on_the_relaxed_bare_face": "each element's outermost atom lies at a depth of 0.0 Å for Pb and 1.3 Å for S", "hse06_gap_eV": 0.3, "r2scan_rvv10_gap_without_spin_orbit_coupling_eV": 0.59, "spin_orbit_coupling_included": true, "bare_ionisation_energy_eV": 4.0, "bare_electron_affinity_eV": 3.7}, "film": {"formula": "Cu2HgSiS4", "space_group": "Pmn2_1", "lattice_lengths_A": [7.58, 6.42, 6.249], "face": "(010)", "cells_in_the_ending": 1, "outer_planes_before_relaxing": "Cu₂S₂, SiS at 0.9 Å, HgS at 1.2 Å", "on_the_relaxed_bare_face": "each element's outermost atom lies at a depth of 0.0 Å for S, 0.8 Å for Cu, 1.0 Å for Si and 1.3 Å for Hg", "note": "The lattice lengths are the unstrained crystal's, and the bare levels the strained film's.", "hse06_gap_eV": 1.64, "r2scan_rvv10_gap_without_spin_orbit_coupling_eV": 0.74, "spin_orbit_coupling_included": true, "bare_ionisation_energy_eV": 5.95, "bare_electron_affinity_eV": 4.31}, "fit": "2 cells of Cu₂HgSiS₄(010) on 6 of PbS(111), with [100] along [1-21], in 91.8 Å² and 212 atoms; the film is strained by +0.9% and −4.0% in the plane and +2.0% along its normal", "values": {"valence_offset_eV": -1.6, "conduction_offset_eV": -0.26, "work_of_separation_J_per_m2": 0.24, "shortest_distance_across_A": 3.18, "interface_dipole_eV": 0.35, "alignment": "staggered (type II), with the lower conduction edge in Cu₂HgSiS₄ and the higher valence edge in PbS"}, "standard_errors": {"valence_offset_eV": 0.2, "conduction_offset_eV": 0.2, "interface_dipole_eV": 0.2}, "definitions": {"valence_offset_eV": "The film's valence edge less the substrate's.", "conduction_offset_eV": "The film's conduction edge less the substrate's.", "work_of_separation_J_per_m2": "The energy to part the interface into two relaxed slabs, with the film still strained.", "shortest_distance_across_A": "The shortest distance between an atom of the substrate and one of the film.", "interface_dipole_eV": "How far joining raises the film's levels against the substrate's, from where a common vacuum level puts them.", "standard_errors": "Rough allowances for tied endings, a field in a slab, charge in r²SCAN's bands or a semimetal's gap on the k-mesh. They aren't statistical, and leave out the method's own error."}, "search": ["the learned potential PET-MAD, with D3's dispersion, relaxed 32 placings, and has a work of separation of 0.34 J/m² for this one", "PbS(111) is made neutral by a partly filled outer plane, and ends, before relaxing and in 2 cells of its face, in Pb, S₂ at 1.7 Å", "Cu₂HgSiS₄ ends, before relaxing and in one cell of its face, in Cu₂S₂, SiS at 0.9 Å, HgS at 1.2 Å"], "other_endings": [], "bonding": "shortest distance across 3.18 Å (S–Pb, the film's atom first); contacts within 1.17 times their covalent radii and 0.7 Å of both atoms' shortest: none", "structure": {"cell_A": [[0.0, 7.28, 0.0], [-12.61, 0.0, 0.0], [0.0, 0.0, 64.0]], "symbols": "Pb S S Pb Pb S S Pb Pb S S Pb Pb S S Pb Pb S S Pb Pb S S Pb Pb S S Pb Pb S S Pb Pb S S Pb Pb S S Pb Pb S S Pb Pb S S Pb Pb S S Pb Pb S S Pb Pb S S Pb Pb S S Pb Pb S S Pb Pb S S Pb Pb S S Pb Pb S S Pb Pb S S Pb S S Cu Cu S Si Hg S S Hg Si S Cu Cu S S S S Cu Cu S Si Hg S S Hg Si S Cu Cu S S S S Cu Cu S Si Hg S S Hg Si S Cu Cu S S S S Cu Cu S Si Hg S S Hg Si S Cu Cu S S S S Cu Cu S Si Hg S S Hg Si S Cu Cu S S S S Cu Cu S Si Hg S S Hg Si S Cu Cu S S S S Cu Cu S Si Hg S S Hg Si S Cu Cu S S S S Cu Cu S Si Hg S S Hg Si S Cu Cu S S", "substrate_atoms": 84, "positions_from_the_learned_potential_A": [[-6.3, 6.24, 6.99], [-8.41, 5.03, 8.3], [-6.31, 1.09, 8.51], [-8.41, 0.05, 10.14], [-6.3, 3.64, 10.15], [-6.31, 5.99, 11.91], [-8.41, 2.51, 11.82], [-6.3, 1.21, 13.6], [-8.41, 4.85, 13.6], [-8.41, 0.0, 15.31], [-6.3, 3.64, 15.31], [-8.41, 2.43, 17.03], [-6.3, 6.07, 17.03], [-6.3, 1.21, 18.74], [-8.41, 4.85, 18.74], [-6.3, 3.64, 20.46], [-8.41, 0.0, 20.46], [-8.41, 2.43, 22.18], [-6.3, 6.07, 22.18], [-8.41, 4.85, 23.89], [-6.3, 1.21, 23.89], [-6.31, 3.72, 25.53], [-8.42, 7.22, 25.58], [-6.3, 6.09, 27.37], [-8.41, 2.37, 27.36], [-8.42, 4.63, 29.15], [-6.3, 1.32, 28.95], [-6.29, 3.49, 30.48], [-2.1, 6.24, 6.99], [-4.2, 5.03, 8.3], [-2.11, 1.09, 8.51], [-4.21, 0.05, 10.14], [-2.1, 3.64, 10.15], [-2.1, 5.99, 11.91], [-4.2, 2.51, 11.82], [-2.1, 1.21, 13.6], [-4.2, 4.85, 13.6], [-4.2, 0.0, 15.31], [-2.1, 3.64, 15.31], [-4.2, 2.43, 17.03], [-2.1, 6.07, 17.03], [-2.1, 1.21, 18.74], [-4.2, 4.85, 18.74], [-2.1, 3.64, 20.46], [-4.2, 0.0, 20.46], [-4.2, 2.43, 22.18], [-2.1, 6.07, 22.18], [-4.2, 4.85, 23.89], [-2.1, 1.21, 23.89], [-2.1, 3.7, 25.51], [-4.21, 7.19, 25.63], [-2.1, 6.12, 27.36], [-4.22, 2.39, 27.32], [-4.26, 4.75, 29.03], [-2.11, 1.31, 28.89], [-2.11, 3.55, 30.36], [-10.5, 6.24, 6.99], [-12.61, 5.03, 8.3], [-10.51, 1.09, 8.51], [-0.0, 0.05, 10.14], [-10.5, 3.64, 10.15], [-10.51, 5.99, 11.91], [-12.61, 2.51, 11.82], [-10.51, 1.21, 13.6], [-12.61, 4.85, 13.6], [0.0, 0.0, 15.31], [-10.51, 3.64, 15.31], [0.0, 2.43, 17.03], [-10.51, 6.07, 17.03], [-10.51, 1.21, 18.74], [-12.61, 4.85, 18.74], [-10.51, 3.64, 20.46], [0.0, 0.0, 20.46], [0.0, 2.43, 22.18], [-10.51, 6.07, 22.18], [0.0, 4.85, 23.89], [-10.51, 1.21, 23.89], [-10.5, 3.72, 25.53], [-12.59, 7.2, 25.63], [-10.5, 6.07, 27.37], [-12.59, 2.39, 27.34], [-12.53, 4.71, 29.1], [-10.51, 1.31, 28.95], [-10.5, 3.42, 30.54], [-5.02, 5.49, 57.0], [-5.01, 2.14, 57.01], [-2.97, 5.54, 56.2], [-2.97, 2.06, 56.2], [-1.64, 3.8, 56.41], [-5.83, 3.81, 56.0], [-12.17, 0.18, 55.66], [-2.11, 0.16, 55.45], [-5.39, 3.81, 53.87], [-2.84, 3.8, 53.93], [-2.73, 0.17, 53.4], [-4.86, 0.16, 53.28], [-12.25, 5.57, 52.55], [-12.25, 2.04, 52.55], [-1.91, 5.74, 52.43], [-1.91, 1.88, 52.43], [-5.07, 5.45, 50.43], [-5.07, 2.15, 50.43], [-2.8, 5.65, 50.33], [-2.8, 1.96, 50.33], [-1.73, 3.8, 49.53], [-5.91, 3.8, 49.37], [-12.3, 0.16, 49.12], [-2.21, 0.16, 49.03], [-5.36, 3.8, 47.29], [-2.84, 3.81, 47.21], [-2.76, 0.16, 46.95], [-4.89, 0.16, 46.8], [-12.25, 5.6, 45.99], [-12.26, 2.01, 45.99], [-1.91, 5.79, 45.89], [-1.92, 1.82, 45.89], [-5.07, 5.45, 43.88], [-5.07, 2.15, 43.88], [-2.8, 5.65, 43.78], [-2.8, 1.96, 43.78], [-1.73, 3.8, 42.98], [-5.91, 3.8, 42.82], [-12.3, 0.16, 42.57], [-2.21, 0.16, 42.48], [-5.36, 3.8, 40.74], [-2.84, 3.81, 40.66], [-2.76, 0.16, 40.4], [-4.89, 0.16, 40.25], [-12.25, 5.6, 39.44], [-12.26, 2.01, 39.44], [-1.91, 5.79, 39.34], [-1.92, 1.82, 39.34], [-5.08, 5.54, 37.33], [-5.07, 2.09, 37.33], [-2.81, 5.66, 37.24], [-2.8, 1.92, 37.23], [-1.68, 3.8, 36.54], [-5.88, 3.82, 36.38], [-12.36, 0.16, 35.85], [-2.34, 0.15, 35.88], [-5.25, 3.83, 34.33], [-2.73, 3.88, 34.23], [-2.68, 0.17, 33.74], [-4.69, 0.19, 33.04], [-12.3, 5.78, 33.61], [-12.23, 1.83, 33.65], [-1.77, 5.77, 32.82], [-1.73, 1.89, 32.94], [-11.32, 5.49, 57.0], [-11.32, 2.14, 57.01], [-9.27, 5.54, 56.2], [-9.27, 2.06, 56.2], [-7.94, 3.8, 56.41], [-12.13, 3.81, 56.0], [-5.87, 0.18, 55.66], [-8.42, 0.16, 55.45], [-11.69, 3.81, 53.87], [-9.14, 3.8, 53.93], [-9.04, 0.17, 53.4], [-11.17, 0.16, 53.28], [-5.95, 5.57, 52.55], [-5.95, 2.04, 52.55], [-8.22, 5.74, 52.43], [-8.22, 1.88, 52.43], [-11.37, 5.45, 50.43], [-11.37, 2.15, 50.43], [-9.11, 5.65, 50.33], [-9.1, 1.96, 50.33], [-8.04, 3.8, 49.53], [-12.21, 3.8, 49.37], [-5.99, 0.16, 49.12], [-8.52, 0.16, 49.03], [-11.67, 3.8, 47.29], [-9.14, 3.81, 47.21], [-9.06, 0.16, 46.95], [-11.19, 0.16, 46.8], [-5.95, 5.6, 45.99], [-5.95, 2.01, 45.99], [-8.22, 5.79, 45.89], [-8.22, 1.82, 45.89], [-11.37, 5.45, 43.88], [-11.37, 2.15, 43.88], [-9.11, 5.65, 43.78], [-9.1, 1.96, 43.78], [-8.04, 3.8, 42.98], [-12.21, 3.8, 42.82], [-5.99, 0.16, 42.57], [-8.52, 0.16, 42.48], [-11.67, 3.8, 40.74], [-9.14, 3.81, 40.66], [-9.06, 0.16, 40.4], [-11.19, 0.16, 40.25], [-5.95, 5.6, 39.44], [-5.95, 2.01, 39.44], [-8.22, 5.79, 39.34], [-8.22, 1.82, 39.34], [-11.37, 5.53, 37.34], [-11.37, 2.09, 37.34], [-9.1, 5.69, 37.22], [-9.1, 1.91, 37.23], [-8.0, 3.8, 36.52], [-12.17, 3.81, 36.39], [-6.04, 0.18, 35.81], [-8.63, 0.16, 35.83], [-11.53, 3.82, 34.34], [-8.98, 3.9, 34.19], [-8.98, 0.17, 33.69], [-10.99, 0.15, 33.02], [-5.99, 5.8, 33.58], [-6.0, 1.86, 33.57], [-8.06, 5.78, 32.76], [-8.1, 1.9, 32.81]], "relaxed_positions_A": [[-6.3, 6.24, 6.99], [-8.41, 5.03, 8.3], [-6.31, 1.09, 8.51], [-8.41, 0.05, 10.14], [-6.3, 3.64, 10.15], [-6.31, 5.99, 11.91], [-8.41, 2.51, 11.82], [-6.3, 1.21, 13.6], [-8.41, 4.85, 13.6], [-8.41, 0.0, 15.31], [-6.3, 3.64, 15.31], [-8.41, 2.43, 17.03], [-6.3, 6.07, 17.03], [-6.3, 1.21, 18.74], [-8.41, 4.85, 18.74], [-6.3, 3.64, 20.46], [-8.41, 0.0, 20.46], [-8.41, 2.43, 22.18], [-6.3, 6.07, 22.18], [-8.41, 4.85, 23.89], [-6.3, 1.21, 23.89], [-6.32, 3.72, 25.57], [-8.41, 7.24, 25.62], [-6.32, 6.06, 27.27], [-8.41, 2.34, 27.39], [-8.4, 4.69, 29.17], [-6.28, 1.31, 29.01], [-6.25, 3.52, 30.41], [-2.1, 6.24, 6.99], [-4.2, 5.03, 8.3], [-2.11, 1.09, 8.51], [-4.21, 0.05, 10.14], [-2.1, 3.64, 10.15], [-2.1, 5.99, 11.91], [-4.2, 2.51, 11.82], [-2.1, 1.21, 13.6], [-4.2, 4.85, 13.6], [-4.2, 0.0, 15.31], [-2.1, 3.64, 15.31], [-4.2, 2.43, 17.03], [-2.1, 6.07, 17.03], [-2.1, 1.21, 18.74], [-4.2, 4.85, 18.74], [-2.1, 3.64, 20.46], [-4.2, 0.0, 20.46], [-4.2, 2.43, 22.18], [-2.1, 6.07, 22.18], [-4.2, 4.85, 23.89], [-2.1, 1.21, 23.89], [-2.1, 3.71, 25.56], [-4.21, 7.21, 25.65], [-2.09, 6.1, 27.28], [-4.22, 2.36, 27.31], [-4.25, 4.79, 29.01], [-2.11, 1.3, 28.91], [-2.12, 3.57, 30.26], [-10.5, 6.24, 6.99], [-12.61, 5.03, 8.3], [-10.51, 1.09, 8.51], [-0.0, 0.05, 10.14], [-10.5, 3.64, 10.15], [-10.51, 5.99, 11.91], [-12.61, 2.51, 11.82], [-10.51, 1.21, 13.6], [-12.61, 4.85, 13.6], [0.0, 0.0, 15.31], [-10.51, 3.64, 15.31], [0.0, 2.43, 17.03], [-10.51, 6.07, 17.03], [-10.51, 1.21, 18.74], [-12.61, 4.85, 18.74], [-10.51, 3.64, 20.46], [0.0, 0.0, 20.46], [0.0, 2.43, 22.18], [-10.51, 6.07, 22.18], [0.0, 4.85, 23.89], [-10.51, 1.21, 23.89], [-10.49, 3.72, 25.58], [-12.59, 7.21, 25.65], [-10.5, 6.05, 27.29], [-12.58, 2.36, 27.33], [-12.55, 4.77, 29.07], [-10.52, 1.3, 29.02], [-10.52, 3.48, 30.46], [-5.02, 5.49, 57.02], [-5.01, 2.13, 57.02], [-2.96, 5.54, 56.22], [-2.96, 2.06, 56.21], [-1.63, 3.8, 56.42], [-5.83, 3.81, 56.02], [-12.17, 0.18, 55.67], [-2.11, 0.16, 55.47], [-5.39, 3.8, 53.89], [-2.83, 3.8, 53.94], [-2.73, 0.16, 53.42], [-4.86, 0.16, 53.29], [-12.25, 5.57, 52.56], [-12.25, 2.04, 52.56], [-1.91, 5.74, 52.45], [-1.91, 1.87, 52.45], [-5.06, 5.45, 50.44], [-5.07, 2.15, 50.44], [-2.8, 5.65, 50.34], [-2.8, 1.95, 50.34], [-1.73, 3.8, 49.54], [-5.9, 3.8, 49.38], [-12.3, 0.16, 49.13], [-2.21, 0.16, 49.05], [-5.36, 3.8, 47.3], [-2.83, 3.81, 47.22], [-2.75, 0.16, 46.97], [-4.88, 0.16, 46.81], [-12.25, 5.59, 46.01], [-12.26, 2.01, 46.0], [-1.91, 5.79, 45.91], [-1.91, 1.81, 45.91], [-5.06, 5.45, 43.89], [-5.07, 2.15, 43.89], [-2.8, 5.65, 43.79], [-2.8, 1.95, 43.79], [-1.73, 3.8, 42.99], [-5.9, 3.8, 42.83], [-12.3, 0.16, 42.58], [-2.21, 0.16, 42.5], [-5.36, 3.8, 40.75], [-2.83, 3.81, 40.67], [-2.75, 0.16, 40.42], [-4.88, 0.16, 40.26], [-12.25, 5.59, 39.46], [-12.26, 2.01, 39.45], [-1.91, 5.79, 39.36], [-1.91, 1.81, 39.36], [-5.08, 5.52, 37.34], [-5.07, 2.1, 37.34], [-2.81, 5.65, 37.24], [-2.8, 1.93, 37.24], [-1.69, 3.79, 36.52], [-5.88, 3.81, 36.36], [-12.24, 0.16, 35.81], [-2.21, 0.14, 35.97], [-5.25, 3.82, 34.31], [-2.7, 3.84, 34.17], [-2.65, 0.15, 33.86], [-4.75, 0.18, 33.36], [-12.36, 5.71, 33.52], [-12.31, 1.9, 33.56], [-1.85, 5.79, 32.81], [-1.81, 1.84, 32.9], [-11.32, 5.49, 57.02], [-11.32, 2.13, 57.02], [-9.27, 5.54, 56.22], [-9.27, 2.06, 56.21], [-7.94, 3.8, 56.42], [-12.13, 3.81, 56.02], [-5.87, 0.18, 55.67], [-8.42, 0.16, 55.47], [-11.69, 3.8, 53.89], [-9.14, 3.8, 53.94], [-9.03, 0.16, 53.42], [-11.16, 0.16, 53.29], [-5.94, 5.57, 52.56], [-5.95, 2.04, 52.56], [-8.21, 5.74, 52.45], [-8.21, 1.87, 52.45], [-11.37, 5.45, 50.44], [-11.37, 2.15, 50.44], [-9.1, 5.65, 50.34], [-9.1, 1.95, 50.34], [-8.03, 3.8, 49.54], [-12.21, 3.8, 49.38], [-5.99, 0.16, 49.13], [-8.52, 0.16, 49.05], [-11.67, 3.8, 47.3], [-9.14, 3.81, 47.22], [-9.06, 0.16, 46.97], [-11.19, 0.16, 46.81], [-5.94, 5.59, 46.01], [-5.95, 2.01, 46.0], [-8.22, 5.79, 45.91], [-8.22, 1.81, 45.91], [-11.37, 5.45, 43.89], [-11.37, 2.15, 43.89], [-9.1, 5.65, 43.79], [-9.1, 1.95, 43.79], [-8.03, 3.8, 42.99], [-12.21, 3.8, 42.83], [-5.99, 0.16, 42.58], [-8.52, 0.16, 42.5], [-11.67, 3.8, 40.75], [-9.14, 3.81, 40.67], [-9.06, 0.16, 40.42], [-11.19, 0.16, 40.26], [-5.94, 5.59, 39.46], [-5.95, 2.01, 39.45], [-8.22, 5.79, 39.36], [-8.22, 1.81, 39.36], [-11.36, 5.52, 37.35], [-11.36, 2.09, 37.35], [-9.09, 5.67, 37.23], [-9.1, 1.93, 37.23], [-8.01, 3.8, 36.48], [-12.17, 3.81, 36.38], [-5.96, 0.17, 35.81], [-8.52, 0.16, 35.9], [-11.52, 3.82, 34.33], [-8.96, 3.84, 34.09], [-8.95, 0.16, 33.77], [-11.05, 0.15, 33.28], [-6.06, 5.71, 33.48], [-6.06, 1.94, 33.46], [-8.14, 5.79, 32.72], [-8.16, 1.84, 32.76]], "largest_force_eV_per_A": 0.059}, "notes_on_the_results": {"warnings": ["PbS's bare levels, and so the dipole, are those of its partly filled plane, and may be far from a real surface's. So may the line-up, where the crystals hardly bond.", "Spin–orbit coupling may close or invert PbS's gap, so its edges may be out by a few tenths of an eV.", "In r²SCAN's narrower gaps the two crystals' bands overlap, so charge that passes between them may make the offsets too small.", "The comparison with measurements had no search of the whole zone, and took every spin–orbit shift from r²SCAN, so it doesn't test how the edges of PbS are found here."]}, "run_times": ["structure search with the learned potential PET-MAD and D3 (212 atoms): 513 s on 16 vCPUs (AMD EPYC).", "r²SCAN+rVV10 potentials and edges of a bulk crystal in our DFT code, 2 runs (2 to 16 atoms): 5 to 8 s each on 16 vCPUs (AMD EPYC).", "HSE06 band edges of a bulk crystal in our DFT code, 2 runs (2 to 16 atoms): 8 to 9 s each on 16 vCPUs (AMD EPYC).", "r²SCAN+rVV10 relaxation of a slab in our DFT code, 3 runs (84 to 212 atoms): 147 to 829 s each on 16 vCPUs (Intel Xeon).", "r²SCAN+rVV10 single point of a slab in our DFT code, 3 runs (84 to 212 atoms): 48 to 602 s each on 16 vCPUs (AMD EPYC, Intel Xeon).", "HSE06 band edges of PbS, at listed points and over the zone, in our DFT code (2 atoms): 9 s on 16 vCPUs (AMD EPYC).", "HSE06 band edges of PbS over the zone, without and with spin–orbit coupling, each started from r²SCAN, in our DFT code (2 atoms): 54 s on 16 vCPUs (Intel Xeon).", "HSE06 band edges of Cu₂HgSiS₄, at listed points and over the zone, in our DFT code (16 atoms): 17 s on 16 vCPUs (AMD EPYC)."]}